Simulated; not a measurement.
{"material": "F-43m AlP(100) on I4₁/a SrWO₄(001)", "family": "junctions of semiconductors and insulators", "design": {"substrate": "SrWO4", "film": "AlP", "fit": 1}, "method": "One abrupt interface between two stoichiometric slabs in vacuum, at 0 K, with the film strained to the substrate. Indices are on the axes of each space group's standard setting. Each crystal was relaxed beforehand in r²SCAN+rVV10 in VASP. The learned potential PET-MAD ranked its faces and endings, and with D3 chose the arrangement, and but for magnetic metals and some other magnets set the film's thinning and inner displacements and each slab's far face, which DFT holds as they are. r²SCAN+rVV10 in our DFT code (PAW, 480 eV, dipole correction) relaxed up to 6 Å on each side of the interface, and the same atoms of each slab alone, for up to three pairs of endings. The values are those of the pair with the highest work of separation less the cost of its two cuts, which is the potential's less what the bare slabs gain in DFT. Band edges are those of the unstrained bulk crystals in HSE06, plus any spin–orbit shift from r²SCAN in VASP, lined up by the atoms' potentials in each slab's middle, and followed to the interface along any field there.", "check_against_measurements": {"summary": "The valence offsets were compared with published measurements on 103 pairs, whatever face was measured, and the conduction offsets on 40, many of them derived from measured gaps. They were 0.91 and 0.93 eV off (root mean square). Half of the valence offsets were within 0.38 eV, but 19 missed by over 1 eV, and the worst by 3.9 eV. Sorted afterwards, those with a face that is said to be made neutral by a partly filled plane, or with a warning of a field, did no better than predicting no change, and those with a gap of over 6 eV were about 1.2 eV off. The work and the dipole are unchecked. About a fifth of the library was added after this comparison: most of its magnets, ordered alloys and semimetals, every crystal of over 24 atoms, and those with Pr, Nd or a noble gas.", "properties": {"valence offset": {"bar": "missed, with a mean error in a change of 0.92 eV, against a bar of 0.35 and 1.76 for predicting no change", "least_change_taken_as_resolved": "0.95 eV"}, "conduction offset": {"bar": "missed, with a mean error in a change of 0.70 eV, against a bar of 0.35 and 1.42 for predicting no change", "least_change_taken_as_resolved": "0.95 eV"}}}, "known_limit": "Our DFT code often warns that a k-mesh, which is shifted off Γ, lacks the crystal's symmetry. For 107 bulk crystals with that warning, the HSE06 gaps were within 0.1 eV of VASP's. Its effect on the slabs is untested.", "warnings": ["Nothing tests how far the two crystals would react in time, or whether this interface could be grown. Other faces, endings or oxygen contents can give very different values."], "caution": "Some of these results are doubtful; see the notes after them.", "substrate": {"formula": "SrWO4", "space_group": "I4_1/a", "lattice_lengths_A": [5.406, 5.406, 11.843], "face": "(001)", "cells_in_the_ending": 1, "outer_planes_before_relaxing": "O₂, SrW at 1.0 Å, O₂ at 2.0 Å, O₂ at 3.0 Å", "on_the_relaxed_bare_face": "each element's outermost atom lies at a depth of 0.0 Å for O, 0.9 Å for Sr and 1.0 Å for W", "hse06_gap_eV": 5.95, "r2scan_rvv10_gap_without_spin_orbit_coupling_eV": 4.91, "spin_orbit_coupling_included": true, "bare_ionisation_energy_eV": 8.27, "bare_electron_affinity_eV": 2.32}, "film": {"formula": "AlP", "space_group": "F-43m", "lattice_lengths_A": [5.464, 5.464, 5.464], "face": "(100)", "cells_in_the_ending": 2, "outer_planes_before_relaxing": "Al, P₂ at 1.4 Å, Al₂ at 2.7 Å", "on_the_relaxed_bare_face": "each element's outermost atom lies at a depth of 0.0 Å for Al and 0.1 Å for P", "note": "The lattice lengths are the unstrained crystal's, and the bare levels the strained film's.", "hse06_gap_eV": 2.27, "r2scan_rvv10_gap_without_spin_orbit_coupling_eV": 1.86, "spin_orbit_coupling_included": false, "bare_ionisation_energy_eV": 5.99, "bare_electron_affinity_eV": 3.73}, "fit": "2 cells of AlP(100) on 1 of SrWO₄(001), with [001] along [100], in 29.2 Å² and 70 atoms; the film is strained by −1.1% and −1.1% in the plane and +1.0% along its normal", "values": {"valence_offset_eV": 3.77, "conduction_offset_eV": 0.09, "work_of_separation_J_per_m2": 1.55, "shortest_distance_across_A": 1.84, "interface_dipole_eV": 1.49, "alignment": "between types I and II, as the two conduction edges are nearly level"}, "standard_errors": {}, "definitions": {"valence_offset_eV": "The film's valence edge less the substrate's.", "conduction_offset_eV": "The film's conduction edge less the substrate's.", "work_of_separation_J_per_m2": "The energy to part the interface into two relaxed slabs, with the film still strained.", "shortest_distance_across_A": "The shortest distance between an atom of the substrate and one of the film.", "interface_dipole_eV": "How far joining raises the film's levels against the substrate's, from where a common vacuum level puts them."}, "search": ["the learned potential PET-MAD, with D3's dispersion, relaxed 32 placings of 2 pairs of endings, and has a work of separation of 1.56 J/m² for this one", "SrWO₄ ends, before relaxing and in one cell of its face, in O₂, SrW at 1.0 Å, O₂ at 2.0 Å, O₂ at 3.0 Å", "AlP(100) is made neutral by a partly filled outer plane, and ends, before relaxing and in 2 cells of its face, in Al, P₂ at 1.4 Å, Al₂ at 2.7 Å"], "other_endings": ["in the same DFT with AlP ending in P, Al₂ at 1.4 Å, P₂ at 2.7 Å, which ranks 0.52 J/m² behind: valence offset +3.37 eV, conduction offset −0.31 eV, dipole +2.45 eV and work of separation 1.33 J/m², with a bare ionisation energy of 7.36 eV for AlP and Al–O nearest across (its joined cell's furthest atom, of O, moved 2.15 Å; less sure, for states deep in a bare slab's gap and a rearranged joined cell)"], "bonding": "shortest distance across 1.84 Å (Al–O, the film's atom first); contacts within 1.17 times their covalent radii and 0.7 Å of both atoms' shortest: Al–O 6.8 per nm² at 1.84 Å, P–W 3.4 per nm² at 3.05 Å, P–Sr 6.8 per nm² at 3.31–3.44 Å", "structure": {"cell_A": [[5.406, 0.0, 0.0], [0.0, 5.406, 0.0], [0.0, 0.0, 51.2]], "symbols": "O O Sr W O O O O Sr W O O O O Sr W O O O O Sr W O O O O Sr W O O O O Sr W O O O O Sr W O O Al P P Al Al P P Al Al P P Al Al P P Al Al P P Al Al P P Al Al P P Al", "substrate_atoms": 42, "positions_from_the_learned_potential_A": [[0.85, 4.23, 6.51], [4.55, 1.18, 6.52], [2.7, 2.7, 7.47], [5.4, 0.0, 7.52], [4.11, 4.53, 8.43], [1.29, 0.87, 8.43], [1.27, 3.52, 9.42], [4.13, 1.89, 9.42], [2.7, 0.0, 10.4], [5.4, 2.7, 10.38], [4.63, 3.96, 11.38], [0.78, 1.45, 11.38], [3.48, 1.43, 12.38], [1.93, 3.98, 12.38], [0.0, 0.0, 13.37], [2.7, 2.7, 13.37], [1.43, 1.93, 14.36], [3.98, 3.48, 14.36], [3.98, 0.78, 15.34], [1.43, 4.63, 15.34], [0.0, 2.7, 16.33], [2.7, 0.0, 16.33], [1.93, 1.27, 17.32], [3.48, 4.13, 17.32], [0.78, 4.13, 18.3], [4.63, 1.27, 18.3], [2.7, 2.7, 19.29], [0.0, 0.0, 19.29], [4.13, 4.63, 20.28], [1.27, 0.78, 20.28], [1.32, 3.47, 21.3], [4.09, 1.93, 21.29], [2.71, 0.0, 22.27], [0.0, 2.7, 22.22], [4.69, 3.99, 23.21], [0.72, 1.41, 23.21], [3.37, 1.45, 24.46], [2.09, 4.01, 24.49], [5.39, 5.39, 25.2], [2.72, 2.72, 25.51], [1.2, 1.86, 26.12], [4.3, 3.43, 26.17], [2.83, 2.58, 44.67], [1.3, 4.12, 44.69], [4.37, 1.04, 44.69], [2.84, 5.28, 43.26], [0.13, 2.58, 43.26], [1.5, 1.24, 41.86], [4.18, 3.92, 41.85], [2.84, 2.58, 40.47], [0.14, 5.28, 40.49], [1.49, 3.93, 39.1], [4.19, 1.22, 39.1], [2.84, 5.28, 37.72], [0.14, 2.58, 37.72], [1.49, 1.22, 36.34], [4.19, 3.93, 36.34], [2.84, 2.58, 34.96], [0.14, 5.28, 34.96], [1.49, 3.93, 33.58], [4.19, 1.22, 33.58], [2.84, 5.28, 32.18], [0.13, 2.58, 32.2], [1.47, 1.24, 30.84], [4.2, 3.92, 30.83], [2.82, 2.58, 29.43], [0.13, 5.3, 29.42], [1.64, 4.09, 28.05], [4.01, 1.06, 28.07], [0.06, 2.62, 27.34]], "relaxed_positions_A": [[0.85, 4.23, 6.51], [4.55, 1.18, 6.52], [2.7, 2.7, 7.47], [5.4, 0.0, 7.52], [4.11, 4.53, 8.43], [1.29, 0.87, 8.43], [1.27, 3.52, 9.42], [4.13, 1.89, 9.42], [2.7, 0.0, 10.4], [5.4, 2.7, 10.38], [4.63, 3.96, 11.38], [0.78, 1.45, 11.38], [3.48, 1.43, 12.38], [1.93, 3.98, 12.38], [0.0, 0.0, 13.37], [2.7, 2.7, 13.37], [1.43, 1.93, 14.36], [3.98, 3.48, 14.36], [3.98, 0.78, 15.34], [1.43, 4.63, 15.34], [0.0, 2.7, 16.33], [2.7, 0.0, 16.33], [1.93, 1.27, 17.32], [3.48, 4.13, 17.32], [0.78, 4.13, 18.3], [4.63, 1.27, 18.3], [2.7, 2.7, 19.29], [0.0, 0.0, 19.29], [4.13, 4.63, 20.28], [1.27, 0.78, 20.28], [1.32, 3.47, 21.26], [4.1, 1.92, 21.25], [2.71, -0.0, 22.31], [0.01, 2.69, 22.2], [4.7, 3.98, 23.19], [0.72, 1.4, 23.19], [3.38, 1.44, 24.43], [2.08, 3.97, 24.46], [5.41, 5.38, 25.2], [2.73, 2.7, 25.5], [1.2, 1.84, 26.09], [4.3, 3.44, 26.13], [2.8, 2.6, 44.62], [1.27, 4.15, 44.63], [4.35, 1.07, 44.63], [2.81, 5.31, 43.2], [0.11, 2.6, 43.21], [1.47, 1.27, 41.8], [4.15, 3.94, 41.8], [2.82, 2.6, 40.41], [0.11, 5.3, 40.44], [1.46, 3.95, 39.05], [4.16, 1.25, 39.05], [2.81, 5.3, 37.67], [0.11, 2.6, 37.67], [1.46, 1.25, 36.29], [4.16, 3.95, 36.29], [2.81, 2.6, 34.91], [0.11, 5.3, 34.91], [1.46, 3.95, 33.53], [4.16, 1.25, 33.53], [2.82, 5.3, 32.13], [0.11, 2.6, 32.16], [1.44, 1.26, 30.76], [4.18, 3.94, 30.75], [2.8, 2.6, 29.37], [0.1, 5.32, 29.36], [1.63, 4.13, 27.96], [3.97, 1.07, 27.97], [0.06, 2.63, 27.3]], "largest_force_eV_per_A": 0.057}, "notes_on_the_results": {"warnings": ["AlP's bare levels, and so the dipole, are those of its partly filled plane, and may be far from a real surface's. So may the line-up, where the crystals hardly bond.", "Alone, the slab of AlP has rearranged, moving an atom of Al by 1.2 Å, much as in the joined cell. Its bare levels are that slab's, and the work is measured against it."]}, "run_times": ["structure search with the learned potential PET-MAD and D3 (70 atoms): 179 s on 16 vCPUs (Intel Xeon).", "r²SCAN+rVV10 potentials and edges of a bulk crystal in our DFT code, 2 runs (2 to 12 atoms): 6 to 12 s each on 16 vCPUs (AMD EPYC).", "HSE06 band edges of a bulk crystal in our DFT code, 2 runs (2 to 12 atoms): 4 to 15 s each on 16 vCPUs (AMD EPYC, Intel Xeon).", "r²SCAN+rVV10 relaxation of a slab in our DFT code, 5 runs (28 to 70 atoms): 38 to 214 s each on 16 vCPUs (AMD EPYC, Intel Xeon).", "r²SCAN+rVV10 single point of a slab in our DFT code, 5 runs (28 to 70 atoms): 8 to 61 s each on 16 vCPUs (AMD EPYC, Intel Xeon)."]}